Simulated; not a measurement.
{"material": "R-3m Bi(01-15) on P4/nmm BaHBr(001)", "family": "metals on semiconductors and insulators", "design": {"substrate": "BaHBr", "film": "Bi", "fit": 1}, "method": "One abrupt interface between two stoichiometric slabs in vacuum, at 0 K, with the film strained to the substrate. Indices are on the axes of each space group's standard setting. Each crystal was relaxed beforehand in r²SCAN+rVV10 in VASP. The learned potential PET-MAD ranked its faces and endings, and with D3 chose the arrangement, and but for magnetic metals and some other magnets set the film's thinning and inner displacements and each slab's far face, which DFT holds as they are. r²SCAN+rVV10 in our DFT code (PAW, 480 eV, dipole correction) relaxed up to 6 Å on each side of the interface, and the same atoms of each slab alone, for up to three pairs of endings. The values are those of the pair with the highest work of separation less the cost of its two cuts, which is the potential's less what the bare slabs gain in DFT. Band edges are those of the unstrained bulk crystals in HSE06, plus any spin–orbit shift from r²SCAN in VASP, lined up by the atoms' potentials in each slab's middle, and followed to the interface along any field there.", "check_against_measurements": {"summary": "The barriers were compared with published measurements on 249 pairs, whatever face was measured and with a pair's two barriers related by its measured gap, and were 0.45 eV off for electrons and 0.53 for holes (root mean square), with the largest misses on wide gaps. Their differences between two substrates under one metal beat predicting none, though for electrons only narrowly without the gaps of over 5 eV, but those between two metals on one substrate didn't: they were 0.44 eV off against 0.38, though 70% of those measured at 0.2 eV or more had the right sign. The works were compared with those of 62 pairs, mostly from liquid drops on ceramics or glass and then raised by 28% (the median by which the solid metals' calculated surface energies exceed their liquids' measured surface tensions), and were 0.76 J/m² too high on average, most of all on nitrides, SiC and diamond, and their differences were worse than predicting none (1.04 against 0.54 J/m²). The dipole is unchecked. Where two metals' barriers were calculated to differ by 0.65 eV or more, the measured difference was typically a third of that, so a ranking of metals is the calculation's, and may not hold in real contacts. The 25 electron barriers that were calculated at 0.6 eV or less, with 1.5 eV or more for holes, were 0.5 eV too low on average. About a fifth of the library was added after this comparison: most of its magnets, ordered alloys and semimetals, every crystal of over 24 atoms, and those with Pr, Nd or a noble gas. Eleven electron barriers with those metals, seven of them Cr's, were then 0.77 eV off, or 0.43 without Cr on BN, which was 2.2 eV too low. Three more were stopped unfinished.", "properties": {"electron barrier": {"bar": "missed, with an error in a change of substrate of 0.63 eV, against a bar of 0.40 and 1.31 for predicting no change", "least_change_taken_as_resolved": "0.65 eV"}, "hole barrier": {"bar": "missed, with an error in a change of substrate of 0.80 eV, against a bar of 0.40 and 1.71 for predicting no change", "least_change_taken_as_resolved": "0.8 eV"}}, "failed": {"a barrier's change between two metals on one substrate": "an error of 0.44 eV, against a bar of 0.40 and 0.38 for predicting no change", "work of separation": "an error in a change of 1.04 J/m², against a bar of 0.45 and 0.54 for predicting no change"}}, "known_limit": "Against measurements of liquid metals on crystals with a gap, this method's works of separation did worse than predicting no change. They are those of ideal, clean faces, and can be many times the measured ones, above all on diamond, SiC and nitrides.", "warnings": ["Nothing tests how far the two crystals would react in time, or whether this interface could be grown. Other faces, endings or oxygen contents can give very different values."], "caution": "Some of these results are doubtful; see the notes after them.", "substrate": {"formula": "BaHBr", "space_group": "P4/nmm", "lattice_lengths_A": [4.518, 4.518, 7.338], "face": "(001)", "cells_in_the_ending": 1, "outer_planes_before_relaxing": "Br, Ba at 1.1 Å, H₂ at 2.5 Å", "on_the_relaxed_bare_face": "each element's outermost atom lies at a depth of 0.0 Å for Br, 1.2 Å for Ba and 2.6 Å for H", "hse06_gap_eV": 4.08, "r2scan_rvv10_gap_without_spin_orbit_coupling_eV": 3.44, "spin_orbit_coupling_included": true, "bare_ionisation_energy_eV": 6.38, "bare_electron_affinity_eV": 2.3}, "film": {"formula": "Bi", "space_group": "R-3m", "lattice_lengths_A": [4.524, 4.524, 12.052], "face": "(01-15)", "cells_in_the_ending": 1, "outer_planes_before_relaxing": "Bi, Bi at 0.7 Å, Bi at 2.1 Å, Bi at 2.7 Å", "note": "The lattice lengths are the unstrained crystal's, and the bare levels the strained film's.", "bare_work_function_eV": 4.02}, "fit": "4 cells of Bi(01-15) on 7 of BaHBr(001), with [3-411] along [120], in 142.9 Å² and 174 atoms; the film is strained by +4.6% and −1.5% in the plane and −0.7% along its normal", "values": {"electron_barrier_eV": 1.97, "hole_barrier_eV": 2.11, "work_of_separation_J_per_m2": 0.24, "shortest_distance_across_A": 3.64, "interface_dipole_eV": -0.26}, "standard_errors": {}, "definitions": {"electron_barrier_eV": "The substrate's conduction edge less the Fermi level.", "hole_barrier_eV": "The Fermi level less the substrate's valence edge.", "work_of_separation_J_per_m2": "The energy to part the interface into two relaxed slabs, with the film still strained.", "shortest_distance_across_A": "The shortest distance between an atom of the substrate and one of the film.", "interface_dipole_eV": "How far joining raises the film's levels against the substrate's, from where a common vacuum level puts them."}, "search": ["the learned potential PET-MAD, with D3's dispersion, relaxed 32 placings, and has a work of separation of 0.24 J/m² for this one", "BaHBr ends, before relaxing and in one cell of its face, in Br, Ba at 1.1 Å, H₂ at 2.5 Å", "Bi ends, before relaxing and in one cell of its face, in Bi, Bi at 0.7 Å, Bi at 2.1 Å, Bi at 2.7 Å"], "other_endings": [], "bonding": "shortest distance across 3.64 Å (Bi–Br, the film's atom first); contacts within 1.17 times their covalent radii and 0.7 Å of both atoms' shortest: Bi–Ba 2.1 per nm² at 3.89–4.13 Å", "structure": {"cell_A": [[4.518, 9.036, 0.0], [-13.553, 4.518, 0.0], [0.0, 0.0, 46.08]], "symbols": "Br Ba H H Ba Br Br Ba H H Ba Br Br Ba H H Ba Br Br Ba H H Ba Br Br Ba H H Ba Br Br Ba H H Ba Br Br Ba H H Ba Br Br Ba H H Ba Br Br Ba H H Ba Br Br Ba H H Ba Br Br Ba H H Ba Br Br Ba H H Ba Br Br Ba H H Ba Br Br Ba H H Ba Br Br Ba H H Ba Br Br Ba H H Ba Br Br Ba H H Ba Br Br Ba H H Ba Br Br Ba H H Ba Br Br Ba H H Ba Br Br Ba H H Ba Br Bi Bi Bi Bi Bi Bi Bi Bi Bi Bi Bi Bi Bi Bi Bi Bi Bi Bi Bi Bi Bi Bi Bi Bi Bi Bi Bi Bi Bi Bi Bi Bi Bi Bi Bi Bi Bi Bi Bi Bi Bi Bi Bi Bi Bi Bi Bi Bi", "substrate_atoms": 126, "positions_from_the_learned_potential_A": [[-6.78, 4.52, 6.5], [-9.04, 6.78, 7.68], [-9.04, 4.52, 9.09], [-6.78, 6.78, 9.09], [-6.78, 4.52, 10.51], [-9.04, 6.78, 11.59], [-6.78, 4.52, 13.88], [-9.04, 6.78, 14.98], [-9.04, 4.52, 16.41], [-6.78, 6.78, 16.41], [-6.78, 4.52, 17.83], [-9.04, 6.78, 18.93], [-6.78, 4.52, 21.22], [-9.04, 6.79, 22.33], [-9.04, 4.51, 23.69], [-6.76, 6.79, 23.7], [-6.77, 4.52, 25.08], [-9.01, 6.72, 26.13], [-6.78, 9.04, 6.5], [-9.04, 11.3, 7.68], [-9.04, 9.04, 9.09], [-6.78, 11.29, 9.09], [-6.78, 9.04, 10.51], [-9.04, 11.29, 11.59], [-6.78, 9.04, 13.88], [-9.04, 11.29, 14.98], [-9.04, 9.04, 16.41], [-6.78, 11.29, 16.41], [-6.78, 9.04, 17.83], [-9.04, 11.29, 18.93], [-6.78, 9.04, 21.22], [-9.04, 11.29, 22.33], [-9.04, 9.05, 23.74], [-6.79, 11.29, 23.72], [-6.77, 9.03, 25.16], [-9.01, 11.32, 26.28], [-2.26, 4.52, 6.5], [-4.52, 6.78, 7.68], [-4.52, 4.52, 9.09], [-2.26, 6.78, 9.09], [-2.26, 4.52, 10.51], [-4.52, 6.78, 11.59], [-2.26, 4.52, 13.88], [-4.52, 6.78, 14.98], [-4.52, 4.52, 16.41], [-2.26, 6.78, 16.41], [-2.26, 4.52, 17.83], [-4.52, 6.78, 18.93], [-2.26, 4.52, 21.22], [-4.51, 6.78, 22.31], [-4.51, 4.54, 23.69], [-2.25, 6.77, 23.72], [-2.25, 4.54, 25.13], [-4.51, 6.72, 26.25], [-2.26, 9.04, 6.5], [-4.52, 11.3, 7.68], [-4.52, 9.04, 9.09], [-2.26, 11.29, 9.09], [-2.26, 9.04, 10.51], [-4.52, 11.29, 11.59], [-2.26, 9.04, 13.88], [-4.52, 11.29, 14.98], [-4.52, 9.04, 16.41], [-2.26, 11.29, 16.41], [-2.26, 9.04, 17.83], [-4.52, 11.29, 18.93], [-2.26, 9.04, 21.22], [-4.53, 11.29, 22.33], [-4.52, 9.02, 23.73], [-2.28, 11.28, 23.7], [-2.27, 9.02, 25.15], [-4.53, 11.34, 26.16], [-11.3, 4.52, 6.5], [0.0, 2.26, 7.68], [-9.04, 13.55, 9.09], [-11.3, 6.78, 9.09], [-11.3, 4.52, 10.51], [0.0, 2.26, 11.59], [-11.29, 4.52, 13.88], [0.0, 2.26, 14.98], [0.0, 0.0, 16.41], [-11.29, 6.78, 16.41], [-11.29, 4.52, 17.83], [0.0, 2.26, 18.93], [-11.29, 4.52, 21.22], [-0.01, 2.26, 22.36], [4.5, 9.01, 23.71], [-11.29, 6.8, 23.72], [-11.3, 4.53, 25.12], [-0.03, 2.26, 26.01], [2.26, 4.52, 6.5], [0.0, 6.78, 7.68], [0.0, 4.52, 9.09], [2.25, 6.78, 9.09], [2.25, 4.52, 10.51], [0.0, 6.78, 11.59], [2.26, 4.52, 13.88], [0.0, 6.78, 14.98], [0.0, 4.52, 16.41], [2.26, 6.78, 16.41], [2.26, 4.52, 17.83], [0.0, 6.78, 18.93], [2.26, 4.52, 21.22], [0.01, 6.78, 22.32], [0.02, 4.55, 23.73], [2.26, 6.77, 23.75], [-11.28, 9.05, 25.2], [0.0, 6.77, 26.32], [2.26, 9.04, 6.5], [-4.52, 2.26, 7.68], [0.0, 9.04, 9.09], [-2.26, 2.26, 9.09], [2.25, 9.04, 10.51], [-4.52, 2.26, 11.59], [2.26, 9.04, 13.88], [-4.52, 2.26, 14.98], [0.0, 9.04, 16.41], [-2.26, 2.26, 16.41], [2.26, 9.04, 17.83], [-4.52, 2.26, 18.93], [2.26, 9.04, 21.22], [-4.52, 2.25, 22.34], [-0.0, 9.0, 23.73], [-2.28, 2.26, 23.71], [2.24, 9.03, 25.17], [-4.56, 2.3, 26.03], [-11.39, 7.79, 39.58], [0.34, 0.96, 38.74], [-1.08, 5.81, 37.69], [1.62, 4.6, 36.91], [0.25, 1.63, 35.71], [-10.58, 4.88, 34.99], [1.21, 5.54, 33.43], [-0.6, 3.16, 32.67], [-11.01, 5.83, 31.65], [0.73, 6.88, 30.75], [-0.73, 3.86, 29.67], [-11.56, 7.15, 28.99], [-2.35, 2.14, 39.58], [0.34, 8.86, 38.74], [-5.6, 4.68, 37.69], [-2.9, 3.47, 36.91], [0.25, 9.54, 35.71], [2.97, 8.27, 34.99], [-3.31, 4.43, 33.42], [-5.1, 2.03, 32.69], [2.54, 9.19, 31.64], [-3.79, 5.77, 30.74], [-5.22, 2.75, 29.72], [-2.53, 1.47, 28.99], [-2.35, 10.05, 39.58], [-4.18, 7.73, 38.74], [-10.12, 3.55, 37.69], [-2.9, 11.38, 36.91], [-4.27, 8.41, 35.71], [-1.54, 7.14, 34.99], [-7.81, 3.31, 33.43], [-5.09, 9.94, 32.74], [-1.97, 8.07, 31.6], [-8.31, 4.66, 30.76], [-5.23, 10.7, 29.79], [-2.54, 9.46, 28.99], [-6.87, 8.92, 39.58], [-8.7, 6.6, 38.74], [3.43, 6.94, 37.69], [-7.42, 10.25, 36.91], [-8.78, 7.28, 35.71], [-6.06, 6.01, 34.99], [-7.82, 11.2, 33.44], [-9.62, 8.81, 32.7], [-6.48, 6.97, 31.59], [-8.3, 12.55, 30.77], [-9.79, 9.55, 29.73], [-7.05, 8.39, 28.99]], "relaxed_positions_A": [[-6.78, 4.52, 6.5], [-9.04, 6.78, 7.68], [-9.04, 4.52, 9.09], [-6.78, 6.78, 9.09], [-6.78, 4.52, 10.51], [-9.04, 6.78, 11.59], [-6.78, 4.52, 13.88], [-9.04, 6.78, 14.98], [-9.04, 4.52, 16.41], [-6.78, 6.78, 16.41], [-6.78, 4.52, 17.83], [-9.04, 6.78, 18.93], [-6.78, 4.52, 21.22], [-9.04, 6.78, 22.32], [-9.05, 4.51, 23.7], [-6.76, 6.79, 23.71], [-6.78, 4.53, 25.09], [-9.03, 6.73, 26.19], [-6.78, 9.04, 6.5], [-9.04, 11.3, 7.68], [-9.04, 9.04, 9.09], [-6.78, 11.29, 9.09], [-6.78, 9.04, 10.51], [-9.04, 11.29, 11.59], [-6.78, 9.04, 13.88], [-9.04, 11.29, 14.98], [-9.04, 9.04, 16.41], [-6.78, 11.29, 16.41], [-6.78, 9.04, 17.83], [-9.04, 11.29, 18.93], [-6.78, 9.04, 21.22], [-9.04, 11.29, 22.31], [-9.04, 9.05, 23.75], [-6.79, 11.29, 23.73], [-6.77, 9.03, 25.16], [-9.02, 11.31, 26.35], [-2.26, 4.52, 6.5], [-4.52, 6.78, 7.68], [-4.52, 4.52, 9.09], [-2.26, 6.78, 9.09], [-2.26, 4.52, 10.51], [-4.52, 6.78, 11.59], [-2.26, 4.52, 13.88], [-4.52, 6.78, 14.98], [-4.52, 4.52, 16.41], [-2.26, 6.78, 16.41], [-2.26, 4.52, 17.83], [-4.52, 6.78, 18.93], [-2.26, 4.52, 21.22], [-4.51, 6.78, 22.3], [-4.51, 4.55, 23.7], [-2.25, 6.78, 23.72], [-2.26, 4.54, 25.13], [-4.51, 6.73, 26.33], [-2.26, 9.04, 6.5], [-4.52, 11.3, 7.68], [-4.52, 9.04, 9.09], [-2.26, 11.29, 9.09], [-2.26, 9.04, 10.51], [-4.52, 11.29, 11.59], [-2.26, 9.04, 13.88], [-4.52, 11.29, 14.98], [-4.52, 9.04, 16.41], [-2.26, 11.29, 16.41], [-2.26, 9.04, 17.83], [-4.52, 11.29, 18.93], [-2.26, 9.04, 21.22], [-4.53, 11.29, 22.31], [-4.52, 9.02, 23.74], [-2.28, 11.28, 23.71], [-2.27, 9.01, 25.16], [-4.52, 11.34, 26.23], [-11.3, 4.52, 6.5], [0.0, 2.26, 7.68], [-9.04, 13.55, 9.09], [-11.3, 6.78, 9.09], [-11.3, 4.52, 10.51], [0.0, 2.26, 11.59], [-11.29, 4.52, 13.88], [0.0, 2.26, 14.98], [0.0, 0.0, 16.41], [-11.29, 6.78, 16.41], [-11.29, 4.52, 17.83], [0.0, 2.26, 18.93], [-11.29, 4.52, 21.22], [-0.01, 2.26, 22.35], [4.5, 9.0, 23.72], [-11.29, 6.79, 23.72], [-11.31, 4.51, 25.13], [-0.04, 2.26, 26.07], [2.26, 4.52, 6.5], [0.0, 6.78, 7.68], [0.0, 4.52, 9.09], [2.25, 6.78, 9.09], [2.25, 4.52, 10.51], [0.0, 6.78, 11.59], [2.26, 4.52, 13.88], [0.0, 6.78, 14.98], [0.0, 4.52, 16.41], [2.26, 6.78, 16.41], [2.26, 4.52, 17.83], [0.0, 6.78, 18.93], [2.26, 4.52, 21.22], [0.01, 6.78, 22.3], [0.01, 4.56, 23.73], [2.26, 6.77, 23.75], [-11.29, 9.05, 25.18], [0.0, 6.76, 26.4], [2.26, 9.04, 6.5], [-4.52, 2.26, 7.68], [0.0, 9.04, 9.09], [-2.26, 2.26, 9.09], [2.25, 9.04, 10.51], [-4.52, 2.26, 11.59], [2.26, 9.04, 13.88], [-4.52, 2.26, 14.98], [0.0, 9.04, 16.41], [-2.26, 2.26, 16.41], [2.26, 9.04, 17.83], [-4.52, 2.26, 18.93], [2.26, 9.04, 21.22], [-4.52, 2.25, 22.33], [-0.01, 9.0, 23.74], [-2.28, 2.25, 23.71], [2.24, 9.01, 25.17], [-4.56, 2.3, 26.1], [-11.48, 7.77, 39.57], [0.25, 0.94, 38.73], [-1.18, 5.79, 37.68], [1.53, 4.58, 36.9], [0.16, 1.61, 35.7], [-10.67, 4.86, 34.98], [1.2, 5.56, 33.38], [-0.61, 3.16, 32.65], [-11.0, 5.84, 31.7], [0.72, 6.91, 30.71], [-0.66, 3.86, 29.69], [-11.5, 7.14, 29.03], [-2.44, 2.12, 39.57], [0.25, 8.84, 38.73], [-5.69, 4.66, 37.68], [-2.99, 3.45, 36.9], [0.16, 9.52, 35.7], [2.88, 8.25, 34.98], [-3.32, 4.45, 33.36], [-5.11, 2.02, 32.69], [2.55, 9.19, 31.7], [-3.8, 5.8, 30.7], [-5.16, 2.72, 29.75], [-2.47, 1.44, 29.03], [-2.44, 10.03, 39.57], [-4.27, 7.71, 38.73], [-10.21, 3.53, 37.68], [-2.99, 11.36, 36.9], [-4.36, 8.39, 35.7], [-1.64, 7.12, 34.98], [-7.82, 3.33, 33.37], [-5.1, 9.93, 32.74], [-1.96, 8.08, 31.65], [-8.32, 4.7, 30.71], [-5.16, 10.68, 29.8], [-2.49, 9.42, 29.02], [-6.96, 8.9, 39.57], [-8.79, 6.58, 38.73], [3.34, 6.92, 37.68], [-7.51, 10.23, 36.9], [-8.88, 7.26, 35.7], [-6.15, 5.99, 34.98], [-7.82, 11.22, 33.39], [-9.63, 8.8, 32.7], [-6.47, 6.98, 31.63], [-8.32, 12.59, 30.73], [-9.7, 9.56, 29.76], [-7.0, 8.35, 29.0]], "largest_force_eV_per_A": 0.03}, "notes_on_the_results": {"warnings": ["Bi has few states at its Fermi level, which its faces, strain or doping can therefore move, and it's calculated without spin–orbit coupling."]}, "run_times": ["structure search with the learned potential PET-MAD and D3 (174 atoms): 167 s on 16 vCPUs (AMD EPYC).", "r²SCAN+rVV10 potentials and edges of a bulk crystal in our DFT code (6 atoms): 4 s on 16 vCPUs (AMD EPYC).", "HSE06 band edges of a bulk crystal in our DFT code (6 atoms): 5 s on 16 vCPUs (AMD EPYC).", "r²SCAN+rVV10 relaxation of a slab in our DFT code, 3 runs (48 to 174 atoms): 45 to 521 s each on 16 vCPUs (AMD EPYC).", "r²SCAN+rVV10 single point of a slab in our DFT code (174 atoms): 293 s on 60 vCPUs (Intel Xeon).", "r²SCAN+rVV10 single point of a slab in our DFT code, 2 runs (48 to 126 atoms): 103 to 187 s each on 16 vCPUs (AMD EPYC)."]}